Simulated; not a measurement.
{"formula": "Ce4B4At5", "space_group": "C2/m", "property": "band gap", "method": {"name": "HSE06, without phonons or spin–orbit coupling", "program": "dft", "known_error": "We have no test on such magnets, and in our tests on 44 magnetic insulators of 3d metals HSE06 missed the measured gap by 0.7 eV on average."}, "notes": ["Whether the gap is direct is judged in the zone of the magnetic cell, which is twice as large as the crystal's primitive cell and folds its bands.", "HSE06 with spin–orbit coupling isn't set up here for magnets.", "Spin–orbit coupling, which is left out, splits a partly filled f shell, and may change this gap markedly.", "The remaining notes are on the crystal's structure and ground state.", "Nearly all the compounds of At from which the hull is built are copies of like elements' compounds, so a missing competing phase is likelier than usual.", "r²SCAN leaves the 4f electron of trivalent Ce at the Fermi level, which can make an insulator a metal. A partly filled 4f shell has several states in r²SCAN, and a calculation can end in one that is up to 0.1 eV per atom above the lowest. Spin–orbit coupling, left out unless a result names it, is strong in At. In our r²SCAN tests it raised four astatides' formation energies by 0.2 eV per At atom, lowered KAtF₄'s by as much, and narrowed the astatides' gaps by up to 0.9 eV.", "r²SCAN+rVV10 can choose the wrong magnetic order, or give one to a crystal that really has none."], "caution": "The crystal's structure or ground state is in some doubt; see the notes after the results.", "structure": {"cell": {"a": 19.459, "b": 4.337, "c": 10.328, "beta": 107.32}, "sites": [["Ce", "4i", 0.133, 0, 0.0655], ["Ce", "4i", 0.4924, 0, 0.7535], ["B", "4g", 0, 0.315, 0], ["B", "4i", 0.0024, 0, 0.0955], ["At", "2c", 0, 0, 0.5], ["At", "4i", 0.3144, 0, 0.6745], ["At", "4i", 0.3278, 0, 0.156]], "relaxed_in": "r²SCAN+rVV10", "starting_structure": "a guess, made by putting other elements into another crystal's structure, with its cell estimated from like compounds, by learned potentials and a fit to DFT's volumes"}, "values": {"band_gap_eV": 0.18, "gap_type": "indirect", "least_direct_gap_eV": 0.43, "band_gap_with_spin_orbit_eV": null}, "ground_state": {"method": "r²SCAN+rVV10", "program": "dft", "energy_above_hull_meV_per_atom": 0, "band_gap_eV": 0.09, "magnetic_order": "antiferromagnetic", "kind_of_order_is_decided_in_this_method": false}, "notes_on_the_results": {"notes": ["The remaining notes are on the crystal's structure and ground state.", "The magnetic order is undecided, since the states that were compared may fill their orbitals differently.", "A further run with spin–orbit coupling ended with markedly other moments than the ground state's, which may or may not be the coupling's doing."]}, "run_times": {"this_property": ["HSE06 single point with band energies, with its SCF unconverged, 2 runs (26 atoms, 12 k-points, bands at 6 k-points, spin-polarised): 6.9 to 11 min each on 32 vCPUs (Intel Xeon).", "PBEsol+U single point, with its SCF unconverged, 2 runs (26 atoms, 6 k-points, spin-polarised): 9.2 to 13 min each on 16 vCPUs (Intel Xeon).", "PBEsol+U single point (26 atoms, 6 k-points, spin-polarised): 23 min on 16 vCPUs (Intel Xeon).", "PBEsol+U single point (26 atoms, 6 k-points, spin-polarised): 2.9 min on 4 vCPUs (Intel Xeon).", "PBEsol+U search for the lowest filling of the orbitals (26 atoms, 6 k-points, spin-polarised, light settings): 7.7 min on 16 vCPUs (Intel Xeon).", "HSE06 single point with band energies, 2 runs (26 atoms, 12 k-points, spin-polarised): 2.4 h (bands at 7 k-points) and 2.7 h (bands at 6 k-points) on 32 vCPUs (Intel Xeon).", "Together these used 188 vCPU-hours."]}}